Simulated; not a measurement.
{"formula": "LaGd3S6", "space_group": "P2_1/m", "property": "effective masses", "method": {"name": "r²SCAN without spin–orbit coupling or phonons, as the bare bands' conductivity masses, averaged over each edge's carriers at 300 K", "program": "The DFT code and BoltzTraP2 26.3.1", "known_error": "We have no test on magnets, whose masses depend strongly on the functional."}, "notes": ["A carrier's mass is the harmonic mean over directions.", "The distance to the next band is the least at one k-point, among the states within 0.1 eV of the edge.", "Spin–orbit coupling on its heavy atoms can change the masses markedly.", "The moments are held in their order, which a real crystal may have lost at 300 K. Another order, even of nearly the same energy, can halve or double a heavy mass.", "The remaining notes are on the crystal's structure and ground state.", "The gap in r²SCAN is typically 20 to 30% too narrow, by our tests.", "r²SCAN can choose the wrong magnetic order, or give one to a crystal that really has none."], "caution": "The crystal's structure or ground state is in some doubt; see the notes after the results.", "values": {"electron_mass_mₑ": 0.78, "electron_masses_by_direction_mₑ": {"along b": 0.48, "at 11° from the normal to the ab plane": 0.95, "at 11° from a": 1.5}, "electron_density_of_states_mass_mₑ": 0.85, "effective_density_of_conduction_states_at_300_K_per_cm3": 2e+19, "conduction_bottom_at": "Γ", "distance_to_the_next_conduction_band_of_its_spin_eV": 0.53, "hole_mass_mₑ": 0.77, "hole_masses_by_direction_mₑ": {"at 4° from [10−1]": 0.38, "along b": 1.3, "at 5° from [101]": 2.0}, "hole_density_of_states_mass_mₑ": 0.96, "effective_density_of_valence_states_at_300_K_per_cm3": 2.4e+19, "valence_top_at": "Γ", "distance_to_the_next_valence_band_of_its_spin_eV": 0.36}, "structure": {"cell": {"a": 11.19, "b": 4.057, "c": 11.482, "beta": 108.53}, "sites": [["La", "2e", 0.0499, 0.25, 0.1936], ["Gd", "2e", 0.1614, 0.25, 0.5868], ["Gd", "2e", 0.4423, 0.25, 0.3323], ["Gd", "2e", 0.68, 0.25, 0.0026], ["S", "2e", 0.1181, 0.25, 0.9623], ["S", "2e", 0.3953, 0.25, 0.5582], ["S", "2e", 0.4775, 0.25, 0.1105], ["S", "2e", 0.7337, 0.25, 0.7721], ["S", "2e", 0.805, 0.25, 0.2519], ["S", "2e", 0.9178, 0.25, 0.5941]], "relaxed_in": "r²SCAN", "starting_structure": "a guess, made by putting other elements into another crystal's structure, and relaxing or resizing it with learned potentials"}, "ground_state": {"method": "r²SCAN", "program": "dft", "energy_above_hull_meV_per_atom": 0, "magnetic_order": "antiferromagnetic", "kind_of_order_is_decided_in_this_method": false}, "notes_on_the_results": {"notes": ["The remaining notes are on the crystal's structure and ground state.", "The magnetic order is undecided, since the lowest states are too close to rank with confidence."]}, "run_times": {"this_property": ["r²SCAN single point with band energies, 6 runs (20 atoms, 84 k-points, spin-polarised): from 36 s (bands at 33 k-points) to 3.9 min (bands at 320 k-points) on 16 vCPUs, summing to 11 min.", "BoltzTraP2, band interpolation and Boltzmann transport (20 atoms, 8 bands, 471 irreducible k-points): 12 s on 4 vCPUs (AMD EPYC).", "Together these used 2.8 vCPU-hours."]}}